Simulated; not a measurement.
{"formula": "Sb2O2(SO4)", "space_group": "P2_12_12", "property": "orbital make-up of the electronic states", "method": {"name": "r²SCAN+rVV10, with Löwdin's projections of the states", "program": "our DFT code", "known_error": "In our tests on 61 crystals, our DFT code and VASP agreed within 0.05 eV on a centre and 1 point on a share nine times in ten, but another choice of orbitals often changes a share by 10 to 60% of itself, and typically moves a centre by 0.1 eV, or by 0.3 for an early metal's d and 0.7 for a metal's p."}, "notes": ["Our DFT code projects the states on free atoms' orbitals, made orthogonal by Löwdin's method, and our own script averages over energy, so counts and shares are approximate.", "A shell's centre is the mean energy of the middle 80% of its filled states, over all its element's atoms, and its marks are the means around their 10% and 90% points. Its count includes its share of the bonds, so a formally empty shell has one too.", "What a shell has below the lowest energy that is counted, as in the 2s bands of N, O and F, is left out, so its count can be short.", "Energies are from the valence-band top, and states are counted down to −12 eV, or −17 for Sb 5s. A shell may have gaps between its marks, so its centre is a mean and needn't be a level. Weight in a distant band can pull a mark far out, and the centre too.", "The shares of the highest filled and the lowest empty state are means over any states that are degenerate with them. Those within 0.3 eV can differ, since a flatter band nearby can outweigh that state.", "The rest of the states lies in shells that aren't named, such as most elements' outer s, or in no orbital, as between the atoms.", "These states are calculated without spin–orbit coupling, which would split Sb 5p.", "The remaining notes are on the crystal's structure and ground state.", "The gap in r²SCAN+rVV10 is typically 20 to 30% too narrow, by our tests.", "With spin–orbit coupling a gap in r²SCAN+rVV10 is usually too narrow, so it needn't be nearer the real one than the gap without."], "values": {"filled_shells": {"Sb 5s": {"electrons_per_atom": 1.6, "centre_eV": -5.49, "lower_mark_eV": -9.7, "upper_mark_eV": -0.5}, "Sb 5p": {"electrons_per_atom": 1.5, "centre_eV": -3.31, "lower_mark_eV": -7.7, "upper_mark_eV": -0.5}, "S 3p": {"electrons_per_atom": 1.2, "centre_eV": -6.88, "lower_mark_eV": -8.5, "upper_mark_eV": -4.1}, "O 2p": {"electrons_per_atom": 4.9, "centre_eV": -3.3, "lower_mark_eV": -7.7, "upper_mark_eV": -1.0}}, "shares_within_0.3_eV_of_the_valence_band_top_percent": {"O 2p": 53, "Sb 5p": 23, "Sb 5s": 21, "the rest": 3}, "shares_within_0.3_eV_of_the_conduction_band_bottom_percent": {"Sb 5p": 65, "O 2p": 10, "S 3p": 3, "Sb 5s": 1, "the rest": 20}, "shares_of_the_highest_filled_state_percent": {"O 2p": 53, "Sb 5p": 23, "Sb 5s": 20, "the rest": 3}, "shares_of_the_lowest_empty_state_percent": {"Sb 5p": 64, "O 2p": 9, "S 3p": 3, "Sb 5s": 1, "the rest": 22}}, "structure": {"cell": {"a": 4.993, "b": 10.84, "c": 4.956}, "sites": [["Sb", "4c", 0.1338, 0.3143, 0.2059], ["S", "2a", 0, 0, 0.191], ["O", "4c", 0.0073, 0.7497, 0.8648], ["O", "4c", 0.0433, 0.1089, 0.3636], ["O", "4c", 0.239, 0.9824, 0.0154]], "relaxed_in": "r²SCAN+rVV10", "starting_structure": "a guess, made by putting other elements into another crystal's structure, and relaxing or resizing it with learned potentials"}, "ground_state": {"method": "r²SCAN+rVV10", "program": "our DFT code", "energy_above_hull_meV_per_atom": 0, "magnetic_order": "none"}, "run_times": {"this_property": ["Our DFT code, r²SCAN+rVV10 single point with density of states (18 atoms, 75 k-points, 605-point k-mesh for the density of states): 39 s on 16 vCPUs (Intel Xeon)."]}}